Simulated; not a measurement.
{"series": "Reactions of SiCl(CH3)3 in the gas: exchange at Si–Cl", "what_changes": "the other molecule", "about": "These values are gathered from the members' own records, and the series may have further members that aren't given here. A pair of members is compared in the methods that have both. The methods disagree on it if two put it in opposite orders, each by more than any stated margin, and it's otherwise too close to tell if one is within that margin. Signs are counted likewise. A percentage is null where the mean size is within the margin. Agreement between methods doesn't show that they're right.", "quantities": [{"quantity": "the reaction's enthalpy at 298 K, in kJ/mol", "methods_and_checks": ["Single points in def2-TZVPD in PySCF, on ωB97X-D3(BJ) structures (or in a few cases ωB97X-V's) that the learned potential OrbMol-v2 proposed, with harmonic thermal terms. Each is one reaction of free molecules in the gas, which was listed by rule, and the pair may react faster in another way. Against measurements on small molecules, ωB97M-V missed three of our five marks. Its reaction enthalpies are off by 7 kJ/mol on average (8%) in 27 cases with no transition metal, which passed, and by 20 (24%) in 14 with one, which missed. Its 16 rates of abstraction are off threefold on average, which passed. Its 12 other rates are off twentyfold, and their changes between like cases by 106%, which missed. The worst are its only two of transition metals: Ti(NMe2)4 with NH3 is ten million times too slow, for no known reason, and Fe(CO)4 with H2, which changes spin, 20,000 times too fast. Its 20 activation energies are off by 7 kJ/mol (42%), which missed. In that order CCSD(T), which lacks that Ti case, is off by 6%, 16%, elevenfold, eightfold and 21%. Four more cases have no calculated rate. Nearly all the rates are of silanes and germanes, and none is of Mo, W, Ru, Rh or Ir, nor of an exchange between centres, a silylation, an addition to an oxo or a transfer of O."], "members": [{"member": "SiCl(CH3)3 + Al(CH3)3 → Si(CH3)4 + Al(CH3)2Cl", "ωB97M-V": -59.6, "PW6B95-D3(BJ)": -59.9, "PBE0-D3(BJ)": -59.9, "r²SCAN-D4": -61.1}, {"member": "SiCl(CH3)3 + AlH3 → SiH(CH3)3 + AlH2Cl", "ωB97M-V": -47.2, "PW6B95-D3(BJ)": -49.9, "PBE0-D3(BJ)": -48.0, "r²SCAN-D4": -50.9}, {"member": "SiCl(CH3)3 + BH3 → SiH(CH3)3 + BH2Cl", "ωB97M-V": 17.1, "PW6B95-D3(BJ)": 11.8, "PBE0-D3(BJ)": 12.3, "r²SCAN-D4": 13.1}, {"member": "SiCl(CH3)3 + CH3C(O)OH → Si(CH3)3(OC(CH3)(O)) + HCl", "ωB97M-V": 5.2, "PW6B95-D3(BJ)": 7.7, "PBE0-D3(BJ)": 12.8, "r²SCAN-D4": 7.8}, {"member": "SiCl(CH3)3 + CH3CH2OH → Si(CH3)3(OCH2CH3) + HCl", "ωB97M-V": 4.3, "PW6B95-D3(BJ)": 7.1, "PBE0-D3(BJ)": 11.1, "r²SCAN-D4": 5.6}, {"member": "SiCl(CH3)3 + CH3OH → Si(CH3)3(OCH3) + HCl", "ωB97M-V": 5.0, "PW6B95-D3(BJ)": 7.8, "PBE0-D3(BJ)": 11.9, "r²SCAN-D4": 6.1}, {"member": "SiCl(CH3)3 + CH3SH → Si(CH3)3(SCH3) + HCl", "ωB97M-V": 50.7, "PW6B95-D3(BJ)": 49.6, "PBE0-D3(BJ)": 46.1, "r²SCAN-D4": 49.7}, {"member": "SiCl(CH3)3 + GeH4 → SiH(CH3)3 + GeH3Cl", "ωB97M-V": 50.4, "PW6B95-D3(BJ)": 47.0, "PBE0-D3(BJ)": 48.8, "r²SCAN-D4": 51.1}, {"member": "SiCl(CH3)3 + HBr → SiBr(CH3)3 + HCl", "ωB97M-V": 4.0, "PW6B95-D3(BJ)": 3.6, "PBE0-D3(BJ)": 2.1, "r²SCAN-D4": 4.6}, {"member": "SiCl(CH3)3 + HCOOH → Si(CH3)3(OCHO) + HCl", "ωB97M-V": 4.4, "PW6B95-D3(BJ)": 6.5, "PBE0-D3(BJ)": 11.6, "r²SCAN-D4": 6.6}, {"member": "SiCl(CH3)3 + HI → SiI(CH3)3 + HCl", "ωB97M-V": 17.7, "PW6B95-D3(BJ)": 15.5, "PBE0-D3(BJ)": 12.0, "r²SCAN-D4": 17.5}, {"member": "SiCl(CH3)3 + N2H4 → Si(CH3)3(NHNH2) + HCl", "ωB97M-V": 52.9, "PW6B95-D3(BJ)": 56.5, "PBE0-D3(BJ)": 56.8, "r²SCAN-D4": 55.4}, {"member": "SiCl(CH3)3 + PH3 → CH3Si(CH3)2PH2 + HCl", "ωB97M-V": 95.5, "PW6B95-D3(BJ)": 92.2, "PBE0-D3(BJ)": 85.1, "r²SCAN-D4": 91.6}, {"member": "SiCl(CH3)3 + Si2H6 → CH3Si(CH3)2SiH3 + SiH3Cl", "ωB97M-V": 32.0, "PW6B95-D3(BJ)": 30.5, "PBE0-D3(BJ)": 30.9, "r²SCAN-D4": 32.7}, {"member": "SiCl(CH3)3 + Si2H6 → SiH(CH3)3 + SiH3SiH2Cl", "ωB97M-V": 30.1, "PW6B95-D3(BJ)": 28.2, "PBE0-D3(BJ)": 29.4, "r²SCAN-D4": 30.6}, {"member": "SiCl(CH3)3 + SiH3N(CH3)2 → Si(CH3)3(N(CH3)2) + SiH3Cl", "ωB97M-V": 15.5, "PW6B95-D3(BJ)": 16.8, "PBE0-D3(BJ)": 17.0, "r²SCAN-D4": 16.7}, {"member": "SiCl(CH3)3 + SiH4 → CH3Si(CH3)2SiH3 + HCl", "ωB97M-V": 124.9, "PW6B95-D3(BJ)": 117.4, "PBE0-D3(BJ)": 108.8, "r²SCAN-D4": 118.2}, {"member": "SiCl(CH3)3 + Zn(C2H5)2 → Si(CH2CH3)(CH3)3 + Zn(C2H5)Cl", "ωB97M-V": -54.7, "PW6B95-D3(BJ)": -55.2, "PBE0-D3(BJ)": -55.4, "r²SCAN-D4": -53.3}], "agreement": {"margin": 4.0, "all methods": {"on_each_member's_sign": {"agree": 17, "disagree": 0, "too_close_to_tell": 1}, "on_each_pair's_order": {"agree": 127, "disagree": 0, "too_close_to_tell": 26}}, "PW6B95-D3(BJ) against ωB97M-V": {"on_each_member's_sign": {"agree": 17, "disagree": 0, "too_close_to_tell": 1}, "on_each_pair's_order": {"agree": 135, "disagree": 0, "too_close_to_tell": 18}, "mean_difference": -0.833, "mean_absolute_difference_as_percent_of_the_mean_size": 6.7, "mean_absolute_difference_in_changes_between_members_as_percent_of_their_mean_size": 6.7}, "PBE0-D3(BJ) against ωB97M-V": {"on_each_member's_sign": {"agree": 17, "disagree": 0, "too_close_to_tell": 1}, "on_each_pair's_order": {"agree": 128, "disagree": 0, "too_close_to_tell": 25}, "mean_difference": -0.822, "mean_absolute_difference_as_percent_of_the_mean_size": 12.3, "mean_absolute_difference_in_changes_between_members_as_percent_of_their_mean_size": 13.4}, "r²SCAN-D4 against ωB97M-V": {"on_each_member's_sign": {"agree": 17, "disagree": 0, "too_close_to_tell": 1}, "on_each_pair's_order": {"agree": 135, "disagree": 0, "too_close_to_tell": 18}, "mean_difference": -0.344, "mean_absolute_difference_as_percent_of_the_mean_size": 5.3, "mean_absolute_difference_in_changes_between_members_as_percent_of_their_mean_size": 5.5}}}, {"quantity": "the enthalpy of the fastest path's highest saddle over the free reactants at 298 K, in kJ/mol", "methods_and_checks": ["Single points in def2-TZVPD in PySCF, on ωB97X-D3(BJ) structures (or in a few cases ωB97X-V's) that the learned potential OrbMol-v2 proposed, with harmonic thermal terms. Each is one reaction of free molecules in the gas, which was listed by rule, and the pair may react faster in another way. Against measurements on small molecules, ωB97M-V missed three of our five marks. Its reaction enthalpies are off by 7 kJ/mol on average (8%) in 27 cases with no transition metal, which passed, and by 20 (24%) in 14 with one, which missed. Its 16 rates of abstraction are off threefold on average, which passed. Its 12 other rates are off twentyfold, and their changes between like cases by 106%, which missed. The worst are its only two of transition metals: Ti(NMe2)4 with NH3 is ten million times too slow, for no known reason, and Fe(CO)4 with H2, which changes spin, 20,000 times too fast. Its 20 activation energies are off by 7 kJ/mol (42%), which missed. In that order CCSD(T), which lacks that Ti case, is off by 6%, 16%, elevenfold, eightfold and 21%. Four more cases have no calculated rate. Nearly all the rates are of silanes and germanes, and none is of Mo, W, Ru, Rh or Ir, nor of an exchange between centres, a silylation, an addition to an oxo or a transfer of O."], "members": [{"member": "SiCl(CH3)3 + Al(CH3)3 → Si(CH3)4 + Al(CH3)2Cl", "ωB97M-V": 88.0, "PW6B95-D3(BJ)": 80.8, "PBE0-D3(BJ)": 84.2, "r²SCAN-D4": 84.8}, {"member": "SiCl(CH3)3 + AlH3 → SiH(CH3)3 + AlH2Cl", "ωB97M-V": 10.3, "PW6B95-D3(BJ)": 1.3, "PBE0-D3(BJ)": -1.2, "r²SCAN-D4": -2.8}, {"member": "SiCl(CH3)3 + BH3 → SiH(CH3)3 + BH2Cl", "ωB97M-V": 48.4, "PW6B95-D3(BJ)": 37.5, "PBE0-D3(BJ)": 31.7, "r²SCAN-D4": 36.4}, {"member": "SiCl(CH3)3 + CH3C(O)OH → Si(CH3)3(OC(CH3)(O)) + HCl", "ωB97M-V": 85.7, "PW6B95-D3(BJ)": 88.4, "PBE0-D3(BJ)": 85.1, "r²SCAN-D4": 80.7}, {"member": "SiCl(CH3)3 + CH3CH2OH → Si(CH3)3(OCH2CH3) + HCl", "ωB97M-V": 86.1, "PW6B95-D3(BJ)": 88.1, "PBE0-D3(BJ)": 89.1, "r²SCAN-D4": 86.1}, {"member": "SiCl(CH3)3 + CH3OH → Si(CH3)3(OCH3) + HCl", "ωB97M-V": 89.9, "PW6B95-D3(BJ)": 93.3, "PBE0-D3(BJ)": 92.4, "r²SCAN-D4": 88.2}, {"member": "SiCl(CH3)3 + CH3SH → Si(CH3)3(SCH3) + HCl", "ωB97M-V": 136.5, "PW6B95-D3(BJ)": 131.0, "PBE0-D3(BJ)": 126.1, "r²SCAN-D4": 128.7}, {"member": "SiCl(CH3)3 + GeH4 → SiH(CH3)3 + GeH3Cl", "ωB97M-V": 208.8, "PW6B95-D3(BJ)": 199.9, "PBE0-D3(BJ)": 199.2, "r²SCAN-D4": 202.2}, {"member": "SiCl(CH3)3 + HBr → SiBr(CH3)3 + HCl", "ωB97M-V": 144.7, "PW6B95-D3(BJ)": 139.1, "PBE0-D3(BJ)": 129.7, "r²SCAN-D4": 127.7}, {"member": "SiCl(CH3)3 + HCOOH → Si(CH3)3(OCHO) + HCl", "ωB97M-V": 93.3, "PW6B95-D3(BJ)": 95.8, "PBE0-D3(BJ)": 92.3, "r²SCAN-D4": 87.8}, {"member": "SiCl(CH3)3 + HI → SiI(CH3)3 + HCl", "ωB97M-V": 154.2, "PW6B95-D3(BJ)": 146.4, "PBE0-D3(BJ)": 136.3, "r²SCAN-D4": 137.9}, {"member": "SiCl(CH3)3 + N2H4 → Si(CH3)3(NHNH2) + HCl", "ωB97M-V": 67.5, "PW6B95-D3(BJ)": 69.3, "PBE0-D3(BJ)": 65.5, "r²SCAN-D4": 63.4}, {"member": "SiCl(CH3)3 + PH3 → CH3Si(CH3)2PH2 + HCl", "ωB97M-V": 160.6, "PW6B95-D3(BJ)": 148.2, "PBE0-D3(BJ)": 133.0, "r²SCAN-D4": 136.1}, {"member": "SiCl(CH3)3 + Si2H6 → CH3Si(CH3)2SiH3 + SiH3Cl", "ωB97M-V": 260.0, "PW6B95-D3(BJ)": 242.9, "PBE0-D3(BJ)": 244.5, "r²SCAN-D4": 250.4}, {"member": "SiCl(CH3)3 + Si2H6 → SiH(CH3)3 + SiH3SiH2Cl", "ωB97M-V": 181.4, "PW6B95-D3(BJ)": 173.1, "PBE0-D3(BJ)": 173.5, "r²SCAN-D4": 178.0}, {"member": "SiCl(CH3)3 + SiH3N(CH3)2 → Si(CH3)3(N(CH3)2) + SiH3Cl", "ωB97M-V": 108.2, "PW6B95-D3(BJ)": 106.8, "PBE0-D3(BJ)": 109.8, "r²SCAN-D4": 113.9}, {"member": "SiCl(CH3)3 + SiH4 → CH3Si(CH3)2SiH3 + HCl", "ωB97M-V": 248.9, "PW6B95-D3(BJ)": 237.5, "PBE0-D3(BJ)": 226.3, "r²SCAN-D4": 227.3}, {"member": "SiCl(CH3)3 + Zn(C2H5)2 → Si(CH2CH3)(CH3)3 + Zn(C2H5)Cl", "ωB97M-V": 125.0, "PW6B95-D3(BJ)": 118.9, "PBE0-D3(BJ)": 123.3, "r²SCAN-D4": 118.4}], "agreement": {"margin": 4.0, "all methods": {"on_each_member's_sign": {"agree": 17, "disagree": 0, "too_close_to_tell": 1}, "on_each_pair's_order": {"agree": 141, "disagree": 1, "too_close_to_tell": 11}}, "PW6B95-D3(BJ) against ωB97M-V": {"on_each_member's_sign": {"agree": 17, "disagree": 0, "too_close_to_tell": 1}, "on_each_pair's_order": {"agree": 146, "disagree": 0, "too_close_to_tell": 7}, "mean_difference": -5.51, "mean_absolute_difference_as_percent_of_the_mean_size": 5.4, "mean_absolute_difference_in_changes_between_members_as_percent_of_their_mean_size": 9.1}, "PBE0-D3(BJ) against ωB97M-V": {"on_each_member's_sign": {"agree": 17, "disagree": 0, "too_close_to_tell": 1}, "on_each_pair's_order": {"agree": 142, "disagree": 0, "too_close_to_tell": 11}, "mean_difference": -8.71, "mean_absolute_difference_as_percent_of_the_mean_size": 7.4, "mean_absolute_difference_in_changes_between_members_as_percent_of_their_mean_size": 13.8}, "r²SCAN-D4 against ωB97M-V": {"on_each_member's_sign": {"agree": 17, "disagree": 0, "too_close_to_tell": 1}, "on_each_pair's_order": {"agree": 143, "disagree": 0, "too_close_to_tell": 10}, "mean_difference": -8.46, "mean_absolute_difference_as_percent_of_the_mean_size": 7.1, "mean_absolute_difference_in_changes_between_members_as_percent_of_their_mean_size": 11.6}}}]}